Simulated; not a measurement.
{"reaction": "Ir(MeCp)(chd) + HCOOH → Ir(HCOO)(chd) + MeCpH", "what": "Protolysis in the gas: the HCOO of HCOOH takes the place of MeCp on Ir, and that leaves with its H.", "abbreviations": {"MeCpH": "1-methylcyclopentadiene, C6H8", "MeCp": "methylcyclopentadienyl, C6H7", "chd": "1,3-cyclohexadiene, C6H8", "HCOO": "formate"}, "about": "One reaction of two uncharged molecules in the gas. The first is a precursor for atomic layer or chemical vapour deposition, a fragment of one or the product of its earlier exchanges, and the other a co-reactant, etchant, by-product or radical that it may meet. Such reactions run where doses overlap, and are only analogues of those on a surface. The reaction was listed by rule, so the same pair may react faster in another way, and its molecules may never have been made. Each is taken as a monomer, though some, such as BH3 and many of Al's, dimerise. Formulas show which atoms are joined, and no multiple bonds.", "method": {"program": "PySCF 2.15.1, in Gaussian basis sets with density fitting. Elements beyond Kr have scalar-relativistic core potentials, and lighter ones no relativity.", "search": "The learned potential OrbMol-v2 searched each molecule's shapes, conformers and spins. It sought the path from random guesses with the bonds half made, and by drawing the free molecules together, and followed each saddle down on both sides. Isomers of one complex are taken to interconvert freely.", "structures": "The lowest few forms of each molecule and the lowest path's saddles were relaxed in ωB97X-D3(BJ), in def2-TZVP with def2-SVP on C and H. So were that path's intermediates, and the reactants' complex and the deepest one where the potential binds them by over 34 kJ/mol, in one whole spin. That functional also gave the harmonic vibrations (by finite differences), the dipoles, the Mayer bond orders and the Hirshfeld charges, whose free atoms are spherical, spin-restricted Hartree–Fock ones.", "energies": "Single points on those structures in def2-TZVPD, with no counterpoise correction. ωB97M-V is the main method, and each molecule has the spin that is lowest in it. Open shells are unrestricted, and so is a singlet saddle, pair's complex or molecule with a partly filled d shell, where ωB97X-D3(BJ) finds that lower. Those states were tested for stability only in that functional, from which the others start. The d⁰ molecules of Cr, Ru and Os were tested too, unless a doubt says otherwise, but are taken as open shells only where all four functionals prefer that by 8 kJ/mol or more, since exact exchange favours it. Other singlet molecules are restricted and untested. r²SCAN has no exact exchange, and usually puts barriers too low. Spin–orbit coupling is left out, but for the levels of free O, OH and halogen atoms, which are from separate first-order PBE0 runs in our DFT code.", "thermal_terms": "Ideal gases at 1 bar, of rigid rotors with unscaled harmonic vibrations, each in one conformer. The entropy of modes under about 100 cm⁻¹ is damped by Grimme's formula. All the methods share these terms.", "rates": "Transition-state theory from the free reactants over each saddle, with Eckart's tunnelling. That is in series with their meeting, as hard spheres 5 Å across, and with the products' parting, by detailed balance with such a meeting (or for a single product, with its falling apart at kT/h). They're forward rates, in the limit of high pressure, with any complex in a steady state. An error of 10 kJ/mol changes one eightfold at 300 °C. The shared entropies' error can be tenfold too, and isn't in the spread."}, "known_errors": ["Against measurements on small molecules, ωB97M-V missed three of our five marks. Its reaction enthalpies are off by 7 kJ/mol on average (8%) in 27 cases with no transition metal, which passed, and by 20 (24%) in 14 with one, which missed. Its 16 rates of abstraction are off threefold on average, which passed. Its 12 other rates are off twentyfold, and their changes between like cases by 106%, which missed. The worst are its only two of transition metals: Ti(NMe2)4 with NH3 is ten million times too slow, for no known reason, and Fe(CO)4 with H2, which changes spin, 20,000 times too fast. Its 20 activation energies are off by 7 kJ/mol (42%), which missed. In that order CCSD(T), which lacks that Ti case, is off by 6%, 16%, elevenfold, eightfold and 21%. Four more cases have no calculated rate. Nearly all the rates are of silanes and germanes, and none is of Mo, W, Ru, Rh or Ir, nor of an exchange between centres, a silylation, an addition to an oxo or a transfer of O.", "In 47 random cases with a rate, most of them small, a separate search from other random starts gave one over ten times higher in 1 (2%), by 300,000 times, and over ten times lower in 2.", "DFT refines only the potential's lowest saddle for a stage, unless that fails. "], "molecules": {"Ir(MeCp)(chd)": {"spin": "singlet", "reacting_bonds": ["Ir–C 2.18 Å, order 0.49; summed over that group's 5 donor atoms, 2.12"], "charges_e": ["Ir +0.15"], "dipole_D": 1.13, "symmetry_number": 1}, "HCOOH": {"spin": "singlet", "reacting_bonds": ["H–O 0.97 Å, order 0.95"], "dipole_D": 1.52, "symmetry_number": 1}, "Ir(HCOO)(chd)": {"spin": "singlet", "reacting_bonds": ["Ir–O 2.16 Å, order 0.40; summed over that group's 2 donor atoms, 0.81"], "charges_e": ["Ir +0.19"], "dipole_D": 1.64, "symmetry_number": 1}, "MeCpH": {"spin": "singlet", "reacting_bonds": ["H–C 1.11 Å, order 0.92"], "dipole_D": 0.74, "symmetry_number": 1}}, "reaction_enthalpy_at_298_K_kJ_mol": {"ωB97M-V": 122.5, "PW6B95-D3(BJ)": 121.5, "PBE0-D3(BJ)": 126.7, "r²SCAN-D4": 105.1, "range": "21.6 kJ/mol, 18% of their mean size", "signs": "agree"}, "of_which_zero_point_kJ_mol": -3.2, "reaction_entropy_at_298_K_J_mol_K": 19.5, "ωB97M-V_reaction_free_energy_at_1_bar_kJ_mol": {"100 °C": 115.2, "200 °C": 113.3, "300 °C": 111.4, "400 °C": 109.5}, "paths": [{"whole_spin": "singlet", "tries": 184, "path": "The lowest found. A lower one may exist.", "stages": [{"saddle_between": "the reactants' complex and the products' complex, by descents in DFT", "imaginary_mode_cm-1": "1592i", "enthalpy_over_the_free_reactants_at_298_K_kJ_mol": {"ωB97M-V": 141.6, "PW6B95-D3(BJ)": 139.7, "PBE0-D3(BJ)": 125.4, "r²SCAN-D4": 96.7, "range": "44.9 kJ/mol, 36% of their mean size", "signs": "agree"}, "of_which_zero_point_kJ_mol": -12.4, "entropy_at_298_K_J_mol_K": -170.6, "parting": ["Ir–C 2.22 Å, order 0.45; summed over that group's 5 donor atoms, 0.98", "H–O 1.24 Å, order 0.44"], "forming": ["Ir–O 2.15 Å, order 0.34; summed over that group's 2 donor atoms, 0.38", "H–C 1.45 Å, order 0.45"], "charge_on_the_first_reactants_atoms_e": 0.08, "structure_Å": "Ir 0.00 0.00 0.00; C -1.85 -1.42 4.12; H -1.66 -2.47 4.40; H -2.81 -1.37 3.60; H -1.96 -0.84 5.05; C -0.73 -0.87 3.28; C 0.33 -1.60 2.76; H 0.48 -2.67 2.87; C 1.16 -0.72 1.99; H 2.15 -0.98 1.60; C 0.62 0.58 2.05; H 1.17 1.51 1.92; C -0.65 0.49 2.79; H -1.04 1.35 3.34; C 0.23 -0.31 -2.06; H 0.16 -1.32 -2.47; C 1.45 0.18 -1.46; H 2.35 -0.44 -1.42; C 1.31 1.44 -0.78; H 2.18 1.75 -0.18; C 0.53 2.57 -1.42; H 0.34 3.35 -0.65; H 1.14 3.05 -2.20; C -0.81 2.05 -1.99; H -1.66 2.50 -1.45; H -0.93 2.33 -3.05; C -0.90 0.54 -1.84; H -1.88 0.11 -2.08; O -1.62 -1.36 0.37; C -2.72 -0.93 0.79; H -3.61 -1.56 0.63; O -2.90 0.17 1.41; H -1.80 0.42 1.92"}], "lowest_complexes_found": [{"what": "the reactants' complex", "enthalpy_over_the_free_reactants_at_298_K_kJ_mol": {"ωB97M-V": -30.4, "PW6B95-D3(BJ)": -28.6, "PBE0-D3(BJ)": -30.9, "r²SCAN-D4": -31.9, "range": "3.3 kJ/mol, 11% of their mean size", "signs": "agree"}, "entropy_at_298_K_J_mol_K": -155.5, "parting": ["Ir–C 2.18 Å, order 0.47; summed over that group's 5 donor atoms, 2.10", "H–O 0.99 Å, order 0.88"], "forming": ["Ir–O 3.51 Å, order 0.00", "H–C 2.62 Å, order 0.03"], "charge_on_the_first_reactants_atoms_e": 0.06}]}], "rates": {"°C": [100, 200, 300, 400], "log10_rate_constant_cm3_per_molecule_and_s": {"ωB97M-V": [-34.6, -30.6, -27.9, -26.0], "PW6B95-D3(BJ)": [-34.4, -30.4, -27.7, -25.8], "PBE0-D3(BJ)": [-33.0, -29.2, -26.7, -24.9], "r²SCAN-D4": [-29.0, -26.0, -24.1, -22.7], "range": [5.6, 4.6, 3.8, 3.3]}, "ωB97M-V_log10_chance_per_collision": [-25.2, -21.2, -18.5, -16.6], "ωB97M-V_limited_at_300_°C_by": "a saddle", "ωB97M-V_tunnelling_factor_at_the_highest_saddle": [4.1, 2.4, 1.9, 1.6]}, "run_times": ["search over shapes, conformers and spins, with the learned potential OrbMol-v2 (28 atoms): 219 s on 16 vCPUs (AMD EPYC).", "ωB97X-D3(BJ) relaxations and vibrations, and single points in four functionals, in PySCF, 2 runs (19 to 28 atoms): 1,806 to 4,936 s each on 8 vCPUs (AMD EPYC, Intel Xeon).", "search over shapes, conformers and spins, with the learned potential OrbMol-v2, 3 runs (5 to 19 atoms): 21 to 65 s each on 4 vCPUs (AMD EPYC, Intel Xeon).", "ωB97X-D3(BJ) relaxations and vibrations, and single points in four functionals, in PySCF, 2 runs (5 to 14 atoms): 63 to 354 s each on 4 vCPUs (AMD EPYC).", "search for a reaction's path, with the learned potential OrbMol-v2, 2 runs (33 atoms): 1,938 to 2,185 s each on 16 vCPUs (AMD EPYC, Intel Xeon).", "ωB97X-D3(BJ) saddle search and vibrations, and single points in four functionals, in PySCF (33 atoms): 9,356 s on 16 vCPUs (AMD EPYC).", "ωB97X-D3(BJ) relaxation of a complex, its vibrations, and single points in four functionals, in PySCF (33 atoms): 5,549 s on 16 vCPUs (AMD EPYC)."]}